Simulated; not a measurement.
{"formula": "Rb2RuTe3O12", "space_group": "R-3m", "property": "magnetic ground state among collinear orders", "method": {"name": "r²SCAN", "program": "dft", "known_error": "On insulators without a U in our tests, it told rightly whether a magnet has a net moment or is an antiferromagnet in 124 of 135, missed measured ordered moments by 0.4 μB on average, and gave an order to 9 of 22 that really have none. Its competing phases and elements may have used any of our builds. Put on one zero, their energies agreed within 0.13 meV per atom in nine of ten, but about one magnetic run in fifty ended in another state."}, "notes": ["The moments are spins alone, and a site's is that within a sphere whose radius is about 0.4 of its atom's shortest bond. That holds only a third to three quarters of a 4d or 5d ion's spin.", "A label such as O2 counts that element's sites, in the structure's order.", "The values with spin–orbit coupling rest on a further run, with no atom moved and the spins started along c. All the others leave it out.", "The magnetic orders were compared without spin–orbit coupling, which is strong on Ru, and can change which is lowest."], "caution": "Some of these results are doubtful; see the notes after them.", "values": {"magnetic_order": "antiferromagnetic", "kind_of_order_is_decided_in_this_method": true, "net_moment_μB_per_formula_unit": 0.0, "site_moments_μB": {"Ru": [1.14, -1.14], "O2": [0.06, -0.06]}, "with_spin_orbit": {"sizes_of_spin_moments_μB": {"Ru": 1.14}}, "without_it_on_the_same_k_points": {"sizes_of_spin_moments_μB": {"Ru": 1.14}}, "list_of_orders": [{"order": "the ground state's order (spins opposed in all of the Ru–Ru pairs at 7.10 Å)", "energy_meV_per_magnetic_atom": -18.5}, {"order": "spins opposed in 2/3 of the Ru–Ru pairs at 7.10 Å", "energy_meV_per_magnetic_atom": -13.0}, {"order": "spins opposed in 1/3 of the Ru–Ru pairs at 7.10 Å", "energy_meV_per_magnetic_atom": -7.1}, {"order": "parallel spins", "energy_meV_per_magnetic_atom": 0}]}, "structure": {"cell": {"a": 7.234, "c": 17.207}, "sites": [["Rb", "6c", 0, 0, 0.373], ["Ru", "3a", 0, 0, 0], ["Te", "9d", 0.5, 0, 0.5], ["O", "18h", 0.1307, 0.8693, 0.1901], ["O", "18h", 0.1348, 0.8652, 0.9408]], "relaxed_in": "r²SCAN", "starting_structure": "a guess, made by putting other elements into another crystal's structure, and relaxing or resizing it with learned potentials"}, "ground_state": {"method": "r²SCAN", "program": "dft", "energy_above_hull_meV_per_atom": 0}, "notes_on_the_results": {"notes": ["By their coarse meshes of k-points, the list's energies can be several meV off.", "Spins are opposed in all of the Ru–Ru pairs at 7.10 Å and in none at 7.23 Å. The spins form alternating (001) layers, 5.7 Å apart. With its spins parallel, the net moment is 2.00 μB per formula unit, which counts the spin outside the spheres too.", "This is the lowest state found from five collinear starts. The list's distances and energies, per Ru, are from rougher runs with fewer k-points, on the structure relaxed from parallel spins. With the full k-points, and relaxed only where that promised a gain, this state lies 18.5 meV per Ru below parallel spins. Relaxing this order promised next to no gain, so its structure is the one to which the parallel start relaxed. The list leaves out the state without moments, which lies at +672.", "Without a U, the gap in r²SCAN of a compound with moments on an open d shell can be several times too narrow."]}}